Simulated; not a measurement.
{"formula": "LaCuAl4Ge2", "space_group": "R-3m", "property": "orbital make-up of the electronic states", "method": {"name": "r²SCAN, with Löwdin's projections of the states", "program": "our DFT code", "known_error": "In our tests on 61 crystals, our DFT code and VASP agreed within 0.05 eV on a centre and 1 point on a share nine times in ten, but another choice of orbitals often changes a share by 10 to 60% of itself, and typically moves a centre by 0.1 eV, or by 0.3 for an early metal's d and 0.7 for a metal's p."}, "notes": ["Our DFT code projects the states on free atoms' orbitals, made orthogonal by Löwdin's method, and our own script averages over energy, so counts and shares are approximate.", "A shell's centre is the mean energy of the middle 80% of its filled states, over all its element's atoms, and its marks are the means around their 10% and 90% points. Its count includes its share of the bonds, so a formally empty shell has one too.", "Energies are from the Fermi level, and states are counted down to −12 eV, or −17 for La 5d, Al 3p, Ge 4s and Ge 4p. A shell may have gaps between its marks, so its centre is a mean and needn't be a level. Weight in a distant band can pull a mark far out, and the centre too.", "Densities of states are of both spins, and are converged to about 5%, except beside narrow peaks and in dips. Those at the Fermi level are averaged over about 0.1 eV, so beside a steep edge they take in its tail.", "The rest of the states lies in shells that aren't named, such as most elements' outer s, or in no orbital, as between the atoms. Most metals' empty p shells aren't projected on, so their neighbours' counts and shares take in part of that weight.", "The d shell of La is wide enough to take in part of the neighbours' states, so its weight in the filled states and at the Fermi level can be too high.", "The f shell of La is empty in the free atom, so its count is mixed in from other states, and its weight in the filled states and at the Fermi level depends much on the projection."], "structure": {"cell": {"a": 4.164, "c": 31.651}, "sites": [["La", "3a", 0, 0, 0], ["Cu", "3b", 0, 0, 0.5], ["Al", "6c", 0, 0, 0.1888], ["Al", "6c", 0, 0, 0.4226], ["Ge", "6c", 0, 0, 0.2724]], "relaxed_in": "r²SCAN", "starting_structure": "a guess, made by putting other elements into another crystal's structure, and relaxing or resizing it with learned potentials"}, "values": {"filled_shells": {"La 5d": {"electrons_per_atom": 2.1, "centre_eV": -2.86, "lower_mark_eV": -7.9, "upper_mark_eV": -0.6}, "La 4f": {"electrons_per_atom": 0.2, "centre_eV": -1.9, "lower_mark_eV": -5.2, "upper_mark_eV": -0.4}, "Cu 3d": {"electrons_per_atom": 9.7, "centre_eV": -4.64, "lower_mark_eV": -5.4, "upper_mark_eV": -3.7}, "Al 3p": {"electrons_per_atom": 2.1, "centre_eV": -4.16, "lower_mark_eV": -9.2, "upper_mark_eV": -1.2}, "Ge 4s": {"electrons_per_atom": 1.2, "centre_eV": -9.07, "lower_mark_eV": -10.7, "upper_mark_eV": -4.8}, "Ge 4p": {"electrons_per_atom": 3.1, "centre_eV": -3.13, "lower_mark_eV": -6.0, "upper_mark_eV": -1.2}}, "states_at_the_fermi_level_per_eV_per_atom": 0.18, "mean_states_per_eV_per_atom_in_ranges_from_the_fermi_level": {"−1.5 to 0 eV": 0.25, "−0.3 to 0 eV": 0.18, "0 to 0.3 eV": 0.19, "0 to 1.5 eV": 0.44}, "shares_at_the_fermi_level_percent": {"La 5d": 34, "Al 3p": 26, "Ge 4p": 17, "La 4f": 4, "Cu 3d": 1, "Ge 4s": 1, "the rest": 17}, "states_at_the_fermi_level_per_eV_per_atom_of_its_element": {"La 5d": 0.5, "La 4f": 0.052, "Cu 3d": 0.022, "Al 3p": 0.094, "Ge 4s": 0.008, "Ge 4p": 0.12}}, "ground_state": {"method": "r²SCAN", "program": "our DFT code", "energy_above_hull_meV_per_atom": 0, "magnetic_order": "none"}, "notes_on_the_results": {"notes": ["Within 1.5 eV of the Fermi level the density of states, per eV and atom and averaged over about 0.1 eV, is highest (0.72) at +1.20 eV. Within 1.5 eV of the Fermi level it is lowest (0.15) at −0.40 eV."]}, "run_times": {"this_property": ["Our DFT code, r²SCAN single point with density of states (8 atoms, 10×10×10 k-mesh, 18×18×18 k-mesh for the density of states): 25 s on 16 vCPUs (AMD EPYC)."]}}